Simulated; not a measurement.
{"series": "Adsorption of the chlorosilanes on diamond(111), with one H on each top C atom, beyond DFT", "what_changes": "the number of Cl", "about": "These values are gathered from the members' own records, and the series may have further members that aren't given here. A pair of members is compared in the methods that have both. The methods disagree on it if two put it in opposite orders, each by more than any stated margin, and it's otherwise too close to tell if one is within that margin. Signs are counted likewise. A percentage is null where the mean size is within the margin. Agreement between methods doesn't show that they're right.", "quantities": [{"quantity": "adsorption energy, in eV", "methods_and_checks": ["Plane-wave PAW DFT, with one adsorbate in a periodic slab's cell. A learned potential proposed the poses, r²SCAN+rVV10 relaxed the best, and the other functionals took its lowest structure, which they relaxed again on metals and left as it was elsewhere, so another form may be lower in them. Each value is for the lowest structure found in which the adsorbate stays whole, counted from the clean slab and the free adsorbate, and is negative for binding. A member that reacted in every start, or in effect in its lowest structure, is missing. Reactions weren't searched for and no barrier was calculated, so a member with no remark on a lower product may be only metastable too. Members can also differ in their cell, as each one's coverage shows, and unlike surfaces in their slab's thickness and in how fully they're ended. The methods beyond DFT are single points on r²SCAN+rVV10's structures. The RPA takes the whole slab and PBEsol's orbitals, and rSE adds renormalised single excitations. A CCSD(T)-corrected value is RPA+rSE's on the slab, or failing that r²SCAN+rVV10's, plus CCSD(T)'s difference from it on a capped cluster."], "members": [{"member": "SiH4", "note": "1.1 per nm²; no bond to the surface; in r²SCAN+rVV10 its class is unchecked against measurements; in CCSD(T) its class is unchecked against measurements", "CCSD(T)-corrected": -0.15, "RPA+rSE": -0.15, "RPA": -0.11, "r²SCAN+rVV10": -0.17, "rev-vdW-DF2": -0.16, "RPBE-D3": -0.17, "HSE06-D3": -0.21, "ωB97M-V": -0.21}, {"member": "SiCl4", "note": "1.1 per nm²; no bond to the surface; in r²SCAN+rVV10 its class is unchecked against measurements; in CCSD(T) its class is unchecked against measurements; a value beyond DFT has a doubt", "CCSD(T)-corrected": -0.31, "RPA+rSE": -0.31, "RPA": -0.25, "r²SCAN+rVV10": -0.35, "rev-vdW-DF2": -0.3, "RPBE-D3": -0.32, "HSE06-D3": -0.41, "ωB97M-V": -0.42}], "agreement": {"margin": 0.05, "all methods": {"on_each_member's_sign": {"agree": 2, "disagree": 0}, "on_each_pair's_order": {"agree": 1, "disagree": 0}}, "RPA+rSE against CCSD(T)-corrected": {"on_each_member's_sign": {"agree": 2, "disagree": 0}, "on_each_pair's_order": {"agree": 1, "disagree": 0}, "mean_difference": 0.0, "mean_absolute_difference_as_percent_of_the_mean_size": 0.0, "mean_absolute_difference_in_changes_between_members_as_percent_of_their_mean_size": 0.0}, "RPA against CCSD(T)-corrected": {"on_each_member's_sign": {"agree": 2, "disagree": 0}, "on_each_pair's_order": {"agree": 1, "disagree": 0}, "mean_difference": 0.05, "mean_absolute_difference_as_percent_of_the_mean_size": 21.7, "mean_absolute_difference_in_changes_between_members_as_percent_of_their_mean_size": 12.5}, "r²SCAN+rVV10 against CCSD(T)-corrected": {"on_each_member's_sign": {"agree": 2, "disagree": 0}, "on_each_pair's_order": {"agree": 1, "disagree": 0}, "mean_difference": -0.03, "mean_absolute_difference_as_percent_of_the_mean_size": 13.0, "mean_absolute_difference_in_changes_between_members_as_percent_of_their_mean_size": 12.5}, "rev-vdW-DF2 against CCSD(T)-corrected": {"on_each_member's_sign": {"agree": 2, "disagree": 0}, "on_each_pair's_order": {"agree": 1, "disagree": 0}, "mean_difference": 0.0, "mean_absolute_difference_as_percent_of_the_mean_size": 4.3, "mean_absolute_difference_in_changes_between_members_as_percent_of_their_mean_size": 12.5}, "RPBE-D3 against CCSD(T)-corrected": {"on_each_member's_sign": {"agree": 2, "disagree": 0}, "on_each_pair's_order": {"agree": 1, "disagree": 0}, "mean_difference": -0.015, "mean_absolute_difference_as_percent_of_the_mean_size": 6.5, "mean_absolute_difference_in_changes_between_members_as_percent_of_their_mean_size": 6.3}, "HSE06-D3 against CCSD(T)-corrected": {"on_each_member's_sign": {"agree": 2, "disagree": 0}, "on_each_pair's_order": {"agree": 1, "disagree": 0}, "mean_difference": -0.08, "mean_absolute_difference_as_percent_of_the_mean_size": 34.8, "mean_absolute_difference_in_changes_between_members_as_percent_of_their_mean_size": 25.0}, "ωB97M-V against CCSD(T)-corrected": {"on_each_member's_sign": {"agree": 2, "disagree": 0}, "on_each_pair's_order": {"agree": 1, "disagree": 0}, "mean_difference": -0.085, "mean_absolute_difference_as_percent_of_the_mean_size": 37.0, "mean_absolute_difference_in_changes_between_members_as_percent_of_their_mean_size": 31.2}}}]}